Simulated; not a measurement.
{"series": "Mn at the grain boundaries of Rh (fcc)", "what_changes": "the boundary", "about": "These values are gathered from the members' own records, and the series may have further members that aren't given here. A pair of members is compared in the methods that have both. The methods disagree on it if two put it in opposite orders, each by more than any stated margin, and it's otherwise too close to tell if one is within that margin. Signs are counted likewise. A percentage is null where the mean size is within the margin. Agreement between methods doesn't show that they're right.", "quantities": [{"quantity": "segregation energy, in eV: the guest's lowest form at the boundary less its lowest in the bulk, so negative where it's bound", "methods_and_checks": ["r²SCAN relaxations, from a learned potential's search, with the other methods as single points on those structures, scaled to their own lattices. They're at 0 K, with one guest in a small periodic cell. In our tests on 14 cases in metals, twice the area moved the lowest segregation energy by 0.04 eV on average (6% of the mean size, and at most 0.20 eV), and the change in the work of separation by 0.05 eV on average (5% of the mean size, and at most 0.39 eV). Harder searches on other potentials found a form over 0.05 eV lower, in the bulk or at the boundary, in none of 40 random cases, and on the faces in 1 of 40. This sort missed its lab check, of segregation energies in metals. Differences between guests' enthalpies in one metal were off by 0.43 eV, or 139% of their measured size. The median of three of our higher-energy boundaries stood for a polycrystal. Ours is the lowest site's energy at 0 K, while a measurement is made hot, and averages over many sites."], "members": [{"member": "Σ3 (111)[1-10] symmetric tilt boundary", "PBEsol": -0.06, "RPBE": -0.06}, {"member": "Σ11 (113)[1-10] symmetric tilt boundary", "r²SCAN": -0.08, "PBEsol": -0.05, "RPBE": -0.06}, {"member": "Σ3 (112)[1-10] symmetric tilt boundary", "PBEsol": -0.02, "RPBE": -0.03}, {"member": "Σ9 (221)[1-10] symmetric tilt boundary", "r²SCAN": -0.12, "PBEsol": -0.06, "RPBE": -0.08}, {"member": "Σ5 (001) twist boundary", "r²SCAN": -0.17, "RPBE": -0.08}, {"member": "Σ9 (114)[1-10] symmetric tilt boundary", "r²SCAN": -0.34, "RPBE": -0.2}, {"member": "Σ7 (321)[-111] symmetric tilt boundary", "PBEsol": 0.0}, {"member": "Σ5 (210)[001] symmetric tilt boundary", "r²SCAN": -0.1}, {"member": "Σ5 (310)[001] symmetric tilt boundary", "RPBE": -0.05}]}, {"quantity": "change in the ideal work of separation, in eV for each guest, when the boundary is parted into two free faces, with the guest in its lowest form on or just under either face", "methods_and_checks": ["r²SCAN relaxations, from a learned potential's search, with the other methods as single points on those structures, scaled to their own lattices. They're at 0 K, with one guest in a small periodic cell. In our tests on 14 cases in metals, twice the area moved the lowest segregation energy by 0.04 eV on average (6% of the mean size, and at most 0.20 eV), and the change in the work of separation by 0.05 eV on average (5% of the mean size, and at most 0.39 eV). Harder searches on other potentials found a form over 0.05 eV lower, in the bulk or at the boundary, in none of 40 random cases, and on the faces in 1 of 40. This sort passed its lab check, of the sign of a guest's effect on cohesion in metals. Most of those measurements are loose, and the size of the change is unchecked."], "members": [{"member": "Σ3 (111)[1-10] symmetric tilt boundary", "note": "In r²SCAN, on the faces, the cell without the guest is magnetic, which may be an artefact.", "r²SCAN": -0.2}, {"member": "Σ11 (113)[1-10] symmetric tilt boundary", "r²SCAN": -0.28, "RPBE": -0.06}, {"member": "Σ3 (112)[1-10] symmetric tilt boundary", "r²SCAN": -0.35, "PBEsol": -0.09, "RPBE": -0.11}, {"member": "Σ9 (221)[1-10] symmetric tilt boundary", "note": "In r²SCAN, on the faces, the cell without the guest is magnetic, which may be an artefact.", "PBEsol": -0.1, "RPBE": -0.1}, {"member": "Σ5 (001) twist boundary", "RPBE": -0.02}, {"member": "Σ9 (114)[1-10] symmetric tilt boundary", "r²SCAN": -0.12}, {"member": "Σ7 (321)[-111] symmetric tilt boundary", "note": "In r²SCAN, on the faces, the cell without the guest is magnetic, which may be an artefact.", "r²SCAN": -0.49}, {"member": "Σ5 (210)[001] symmetric tilt boundary", "r²SCAN": -0.5}, {"member": "Σ5 (310)[001] symmetric tilt boundary", "r²SCAN": -0.42, "RPBE": -0.23}]}]}